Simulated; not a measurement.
{"material": "P6₃/mmc Zr₂InN(0001) on Cmc2₁ Ag₂GeS₃(010)", "family": "metals on semiconductors and insulators", "design": {"substrate": "Ag2GeS3", "film": "Zr2InN", "fit": 1}, "method": "One abrupt interface between two stoichiometric slabs in vacuum, at 0 K, with the film strained to the substrate. Indices are on the axes of each space group's standard setting. Each crystal was relaxed beforehand in r²SCAN+rVV10 in VASP. The learned potential PET-MAD ranked its faces and endings, and with D3 chose the arrangement, and but for magnetic metals and some other magnets set the film's thinning and inner displacements and each slab's far face, which DFT holds as they are. r²SCAN+rVV10 in our DFT code (PAW, 480 eV, dipole correction) relaxed up to 6 Å on each side of the interface, and the same atoms of each slab alone, for up to three pairs of endings. The values are those of the pair with the highest work of separation less the cost of its two cuts, which is the potential's less what the bare slabs gain in DFT. Band edges are those of the unstrained bulk crystals in HSE06, plus any spin–orbit shift from r²SCAN in VASP, lined up by the atoms' potentials in each slab's middle, and followed to the interface along any field there.", "check_against_measurements": {"summary": "The barriers were compared with published measurements on 249 pairs, whatever face was measured and with a pair's two barriers related by its measured gap, and were 0.45 eV off for electrons and 0.53 for holes (root mean square), with the largest misses on wide gaps. Their differences between two substrates under one metal beat predicting none, though for electrons only narrowly without the gaps of over 5 eV, but those between two metals on one substrate didn't: they were 0.44 eV off against 0.38, though 70% of those measured at 0.2 eV or more had the right sign. The works were compared with those of 62 pairs, mostly from liquid drops on ceramics or glass and then raised by 28% (the median by which the solid metals' calculated surface energies exceed their liquids' measured surface tensions), and were 0.76 J/m² too high on average, most of all on nitrides, SiC and diamond, and their differences were worse than predicting none (1.04 against 0.54 J/m²). The dipole is unchecked. Where two metals' barriers were calculated to differ by 0.65 eV or more, the measured difference was typically a third of that, so a ranking of metals is the calculation's, and may not hold in real contacts. The 25 electron barriers that were calculated at 0.6 eV or less, with 1.5 eV or more for holes, were 0.5 eV too low on average. About a fifth of the library was added after this comparison: most of its magnets, ordered alloys and semimetals, every crystal of over 24 atoms, and those with Pr, Nd or a noble gas. Eleven electron barriers with those metals, seven of them Cr's, were then 0.77 eV off, or 0.43 without Cr on BN, which was 2.2 eV too low. Three more were stopped unfinished.", "properties": {"electron barrier": {"bar": "missed, with an error in a change of substrate of 0.63 eV, against a bar of 0.40 and 1.31 for predicting no change", "least_change_taken_as_resolved": "0.65 eV"}, "hole barrier": {"bar": "missed, with an error in a change of substrate of 0.80 eV, against a bar of 0.40 and 1.71 for predicting no change", "least_change_taken_as_resolved": "0.8 eV"}}, "failed": {"a barrier's change between two metals on one substrate": "an error of 0.44 eV, against a bar of 0.40 and 0.38 for predicting no change", "work of separation": "an error in a change of 1.04 J/m², against a bar of 0.45 and 0.54 for predicting no change"}}, "known_limit": "Against measurements of liquid metals on crystals with a gap, this method's works of separation did worse than predicting no change. They are those of ideal, clean faces, and can be many times the measured ones, above all on diamond, SiC and nitrides.", "warnings": ["Nothing tests how far the two crystals would react in time, or whether this interface could be grown. Other faces, endings or oxygen contents can give very different values."], "caution": "Some of these results are doubtful; see the notes after them.", "substrate": {"formula": "Ag2GeS3", "space_group": "Cmc2_1", "lattice_lengths_A": [11.71, 6.995, 6.43], "face": "(010)", "cells_in_the_ending": 1, "outer_planes_before_relaxing": "Ag₂GeS, S₂ at 0.4 Å, GeS₂ at 1.2 Å, Ag₂S at 1.5 Å", "on_the_relaxed_bare_face": "each element's outermost atom lies at a depth of 0.0 Å for S, 0.9 Å for Ge and 1.0 Å for Ag", "hse06_gap_eV": 1.62, "r2scan_rvv10_gap_without_spin_orbit_coupling_eV": 0.92, "spin_orbit_coupling_included": true, "bare_ionisation_energy_eV": 6.19, "bare_electron_affinity_eV": 4.57}, "film": {"formula": "Zr2InN", "space_group": "P6_3/mmc", "lattice_lengths_A": [3.285, 3.285, 14.876], "face": "(0001)", "cells_in_the_ending": 1, "outer_planes_before_relaxing": "Zr, N at 1.3 Å, Zr at 2.5 Å", "on_the_relaxed_bare_face": "each element's outermost atom lies at a depth of 0.0 Å for Zr, 1.2 Å for N and 4.9 Å for In", "note": "The lattice lengths are the unstrained crystal's, and the bare levels the strained film's.", "bare_work_function_eV": 4.6}, "fit": "8 cells of Zr₂InN(0001) on 1 of Ag₂GeS₃(010), with [11-20] along [001], in 75.3 Å² and 148 atoms; the film is strained by +2.9% and −2.1% in the plane and −0.3% along its normal", "values": {"electron_barrier_eV": 0.14, "hole_barrier_eV": 1.48, "work_of_separation_J_per_m2": 3.46, "shortest_distance_across_A": 2.53, "interface_dipole_eV": -0.11}, "standard_errors": {"electron_barrier_eV": 0.2, "hole_barrier_eV": 0.2, "interface_dipole_eV": 0.2}, "definitions": {"electron_barrier_eV": "The substrate's conduction edge less the Fermi level.", "hole_barrier_eV": "The Fermi level less the substrate's valence edge.", "work_of_separation_J_per_m2": "The energy to part the interface into two relaxed slabs, with the film still strained.", "shortest_distance_across_A": "The shortest distance between an atom of the substrate and one of the film.", "interface_dipole_eV": "How far joining raises the film's levels against the substrate's, from where a common vacuum level puts them.", "standard_errors": "Rough allowances for tied endings, a field in a slab, charge in r²SCAN's bands or a semimetal's gap on the k-mesh. They aren't statistical, and leave out the method's own error."}, "search": ["the learned potential PET-MAD, with D3's dispersion, relaxed 32 placings of 2 pairs of endings, and has a work of separation of 3.39 J/m² for this one", "Ag₂GeS₃ ends, before relaxing and in one cell of its face, in Ag₂GeS, S₂ at 0.4 Å, GeS₂ at 1.2 Å, Ag₂S at 1.5 Å", "Zr₂InN ends, before relaxing and in one cell of its face, in Zr, N at 1.3 Å, Zr at 2.5 Å"], "other_endings": [], "bonding": "shortest distance across 2.53 Å (Zr–S, the film's atom first); contacts within 1.17 times their covalent radii and 0.7 Å of both atoms' shortest: Zr–S 19.9 per nm² at 2.53–2.73 Å, Zr–Ge 2.7 per nm² at 2.75–2.86 Å, Zr–Ag 8.0 per nm² at 2.78–3.13 Å", "structure": {"cell_A": [[6.43, 0.0, 0.0], [0.0, 11.71, 0.0], [0.0, 0.0, 50.4]], "symbols": "S Ag Ag Ge S S S S Ge Ag Ag S S Ag Ag Ge S S S S Ge Ag Ag S S Ag Ag Ge S S S S Ge Ag Ag S S Ag Ag Ge S S S S Ge Ag Ag S S Ag Ag Ge S S S S Ge Ag Ag S S Ag Ag Ge S S S S Ge Ag Ag S S Ag Ag Ge S S S S Ge Ag Ag S In Zr N Zr In Zr N Zr In Zr N Zr In Zr N Zr In Zr N Zr In Zr N Zr In Zr N Zr In Zr N Zr In Zr N Zr In Zr N Zr In Zr N Zr In Zr N Zr In Zr N Zr In Zr N Zr In Zr N Zr In Zr N Zr", "substrate_atoms": 84, "positions_from_the_learned_potential_A": [[1.33, 0.0, 6.63], [2.88, 3.69, 7.61], [2.87, 8.01, 7.6], [3.26, 0.0, 7.5], [0.58, 4.07, 6.9], [0.57, 7.64, 6.9], [4.38, 1.79, 7.88], [4.38, 9.92, 7.87], [0.15, 5.86, 8.05], [0.55, 1.87, 8.2], [0.55, 9.85, 8.2], [4.2, 5.86, 8.25], [1.04, 5.86, 10.2], [3.25, 9.85, 10.15], [3.24, 1.85, 10.14], [3.37, 5.85, 10.37], [0.78, 9.85, 10.68], [0.78, 1.86, 10.68], [3.93, 7.7, 11.39], [3.93, 4.01, 11.39], [0.18, 0.0, 11.63], [6.42, 7.66, 11.71], [6.42, 4.05, 11.71], [4.28, 0.0, 11.76], [1.06, 0.0, 13.74], [3.21, 4.05, 13.79], [3.21, 7.66, 13.79], [3.4, 0.0, 13.87], [0.72, 4.01, 14.11], [0.72, 7.7, 14.11], [3.93, 1.85, 14.89], [3.93, 9.86, 14.89], [0.18, 5.85, 15.13], [6.42, 1.8, 15.21], [6.42, 9.91, 15.21], [4.28, 5.85, 15.26], [1.06, 5.85, 17.23], [3.21, 9.91, 17.28], [3.21, 1.8, 17.28], [3.4, 5.85, 17.37], [0.72, 9.86, 17.61], [0.72, 1.85, 17.61], [3.93, 7.7, 18.38], [3.93, 4.01, 18.38], [0.18, 0.0, 18.62], [6.42, 7.66, 18.71], [6.42, 4.05, 18.71], [4.28, 0.0, 18.76], [1.06, 0.0, 20.73], [3.21, 4.05, 20.78], [3.21, 7.66, 20.78], [3.4, 0.0, 20.86], [0.72, 4.01, 21.1], [0.72, 7.7, 21.1], [3.93, 1.85, 21.88], [3.93, 9.86, 21.88], [0.18, 5.85, 22.12], [6.42, 1.8, 22.2], [6.42, 9.91, 22.2], [4.28, 5.85, 22.25], [1.06, 5.85, 24.23], [3.21, 9.91, 24.28], [3.21, 1.8, 24.28], [3.4, 5.85, 24.36], [0.79, 10.3, 24.59], [0.67, 2.25, 24.5], [4.17, 7.74, 25.19], [3.74, 4.17, 25.8], [0.01, 0.44, 25.53], [0.23, 8.0, 25.15], [6.23, 3.86, 26.33], [4.23, 0.03, 25.77], [0.82, 0.99, 27.54], [2.21, 5.08, 27.54], [2.53, 8.27, 26.84], [3.43, 1.16, 27.84], [1.02, 5.95, 29.58], [5.82, 8.94, 29.5], [2.57, 2.95, 29.67], [2.79, 11.02, 29.51], [2.0, 8.62, 29.16], [5.86, 2.76, 29.15], [5.86, 11.52, 29.19], [4.2, 5.97, 29.65], [1.03, 6.02, 43.77], [2.62, 7.03, 41.28], [1.02, 8.01, 40.06], [1.02, 6.05, 38.8], [2.63, 7.07, 36.33], [1.01, 6.05, 33.85], [1.01, 8.02, 32.59], [2.62, 7.0, 31.37], [5.85, 3.09, 43.77], [1.02, 4.1, 41.28], [5.84, 5.08, 40.06], [5.84, 3.13, 38.8], [1.02, 4.14, 36.33], [5.84, 3.15, 33.89], [5.83, 5.09, 32.58], [1.01, 4.08, 31.37], [4.24, 6.02, 43.77], [5.84, 7.03, 41.28], [4.23, 8.01, 40.06], [4.23, 6.05, 38.8], [5.84, 7.07, 36.33], [4.24, 6.04, 33.85], [4.25, 8.01, 32.57], [5.83, 7.02, 31.27], [2.63, 3.09, 43.77], [4.23, 4.1, 41.28], [2.63, 5.08, 40.06], [2.63, 3.13, 38.8], [4.23, 4.14, 36.33], [2.63, 3.13, 33.89], [2.63, 5.05, 32.6], [4.23, 4.08, 31.33], [1.03, 0.16, 43.77], [2.62, 1.17, 41.28], [1.02, 2.15, 40.06], [1.02, 0.2, 38.8], [2.63, 1.21, 36.33], [1.03, 0.16, 33.91], [1.06, 2.14, 32.69], [2.64, 1.13, 31.43], [5.85, 8.95, 43.77], [1.02, 9.96, 41.28], [5.84, 10.93, 40.06], [5.84, 8.98, 38.8], [1.02, 10.0, 36.33], [5.84, 8.93, 33.87], [5.85, 10.88, 32.7], [1.05, 9.98, 31.38], [4.24, 0.16, 43.77], [5.84, 1.17, 41.28], [4.23, 2.15, 40.06], [4.23, 0.2, 38.8], [5.84, 1.21, 36.33], [4.23, 0.16, 33.92], [4.2, 2.14, 32.68], [5.84, 1.21, 31.6], [2.63, 8.95, 43.77], [4.23, 9.96, 41.28], [2.63, 10.93, 40.06], [2.63, 8.98, 38.8], [4.23, 10.0, 36.33], [2.64, 8.94, 33.87], [2.64, 10.88, 32.7], [4.29, 10.0, 31.35]], "relaxed_positions_A": [[1.33, 0.0, 6.63], [2.88, 3.69, 7.61], [2.87, 8.01, 7.6], [3.26, 0.0, 7.5], [0.58, 4.07, 6.9], [0.57, 7.64, 6.9], [4.38, 1.79, 7.88], [4.38, 9.92, 7.87], [0.15, 5.86, 8.05], [0.55, 1.87, 8.2], [0.55, 9.85, 8.2], [4.2, 5.86, 8.25], [1.04, 5.86, 10.2], [3.25, 9.85, 10.15], [3.24, 1.85, 10.14], [3.37, 5.85, 10.37], [0.78, 9.85, 10.68], [0.78, 1.86, 10.68], [3.93, 7.7, 11.39], [3.93, 4.01, 11.39], [0.18, 0.0, 11.63], [6.42, 7.66, 11.71], [6.42, 4.05, 11.71], [4.28, 0.0, 11.76], [1.06, 0.0, 13.74], [3.21, 4.05, 13.79], [3.21, 7.66, 13.79], [3.4, 0.0, 13.87], [0.72, 4.01, 14.11], [0.72, 7.7, 14.11], [3.93, 1.85, 14.89], [3.93, 9.86, 14.89], [0.18, 5.85, 15.13], [6.42, 1.8, 15.21], [6.42, 9.91, 15.21], [4.28, 5.85, 15.26], [1.06, 5.85, 17.23], [3.21, 9.91, 17.28], [3.21, 1.8, 17.28], [3.4, 5.85, 17.37], [0.72, 9.86, 17.61], [0.72, 1.85, 17.61], [3.93, 7.7, 18.38], [3.93, 4.01, 18.38], [0.18, 0.0, 18.62], [6.42, 7.66, 18.71], [6.42, 4.05, 18.71], [4.28, 0.0, 18.76], [1.06, 0.0, 20.73], [3.21, 4.05, 20.78], [3.21, 7.66, 20.78], [3.4, 0.0, 20.86], [0.72, 4.01, 21.1], [0.72, 7.7, 21.1], [3.93, 1.85, 21.88], [3.93, 9.86, 21.88], [0.18, 5.85, 22.12], [6.42, 1.8, 22.2], [6.42, 9.91, 22.2], [4.28, 5.85, 22.25], [1.06, 5.85, 24.23], [3.21, 9.91, 24.28], [3.21, 1.8, 24.28], [3.4, 5.85, 24.36], [0.78, 10.3, 24.59], [0.68, 2.24, 24.47], [4.17, 7.74, 25.18], [3.76, 4.16, 25.77], [0.01, 0.44, 25.54], [0.24, 7.99, 25.21], [6.24, 3.79, 26.36], [4.24, 0.05, 25.78], [0.84, 1.02, 27.51], [2.28, 5.06, 27.59], [2.6, 8.19, 26.91], [3.58, 1.16, 27.98], [0.99, 5.92, 29.61], [5.78, 8.91, 29.5], [2.56, 2.96, 29.67], [2.71, 10.98, 29.49], [1.96, 8.66, 29.17], [5.88, 2.72, 29.12], [5.85, 11.54, 29.18], [4.2, 5.95, 29.64], [1.01, 6.0, 43.78], [2.61, 7.01, 41.29], [1.0, 7.99, 40.07], [1.0, 6.04, 38.81], [2.61, 7.05, 36.34], [0.99, 6.05, 33.86], [0.99, 8.03, 32.6], [2.59, 6.97, 31.39], [5.83, 3.07, 43.78], [1.0, 4.08, 41.29], [5.82, 5.06, 40.07], [5.82, 3.11, 38.81], [1.0, 4.12, 36.34], [5.82, 3.14, 33.89], [5.81, 5.08, 32.61], [1.0, 4.07, 31.39], [4.22, 6.0, 43.78], [5.82, 7.01, 41.29], [4.21, 7.99, 40.07], [4.21, 6.04, 38.81], [5.82, 7.05, 36.34], [4.21, 6.04, 33.85], [4.22, 8.03, 32.58], [5.79, 7.01, 31.29], [2.62, 3.07, 43.78], [4.21, 4.08, 41.29], [2.61, 5.06, 40.07], [2.61, 3.11, 38.81], [4.21, 4.12, 36.34], [2.61, 3.12, 33.89], [2.61, 5.03, 32.62], [4.21, 4.07, 31.35], [1.01, 0.15, 43.78], [2.61, 1.16, 41.29], [1.0, 2.13, 40.07], [1.0, 0.18, 38.81], [2.61, 1.2, 36.34], [1.01, 0.16, 33.92], [1.03, 2.13, 32.68], [2.6, 1.11, 31.42], [5.83, 8.93, 43.78], [1.0, 9.94, 41.29], [5.82, 10.92, 40.07], [5.82, 8.96, 38.81], [1.0, 9.98, 36.34], [5.82, 8.94, 33.87], [5.83, 10.87, 32.7], [1.01, 9.99, 31.38], [4.22, 0.15, 43.78], [5.82, 1.16, 41.29], [4.21, 2.13, 40.07], [4.21, 0.18, 38.81], [5.82, 1.2, 36.34], [4.21, 0.16, 33.91], [4.18, 2.13, 32.67], [5.82, 1.18, 31.61], [2.62, 8.93, 43.78], [4.21, 9.94, 41.29], [2.61, 10.92, 40.07], [2.61, 8.96, 38.81], [4.21, 9.98, 36.34], [2.62, 8.94, 33.87], [2.62, 10.87, 32.69], [4.29, 9.99, 31.33]], "largest_force_eV_per_A": 0.036}, "notes_on_the_results": {"warnings": ["The Fermi level has reached r²SCAN's own conduction band, whose carriers hold it back, so the barriers are less sure. The edges are read just behind the relaxed atoms.", "The joined cell has rearranged, moving an atom of Ge in Ag₂GeS₃ by 3.3 Å, and another search could end elsewhere.", "The crystals have begun to react or mix, and the values include that. These atoms have lost at least half of their shortest bonds to their own crystal, and are bonded to the other: 2 S of Ag₂GeS₃ (from Ge to Zr)."]}, "run_times": ["structure search with the learned potential PET-MAD and D3 (148 atoms): 245 s on 16 vCPUs (Intel Xeon).", "r²SCAN+rVV10 potentials and edges of a bulk crystal in our DFT code (12 atoms): 7 s on 16 vCPUs (AMD EPYC).", "HSE06 band edges of a bulk crystal in our DFT code (12 atoms): 14 s on 16 vCPUs (AMD EPYC).", "r²SCAN+rVV10 relaxation of a slab in our DFT code, 3 runs (64 to 148 atoms): 136 to 965 s each on 16 vCPUs (AMD EPYC, Intel Xeon).", "r²SCAN+rVV10 single point of a slab in our DFT code (148 atoms): 407 s on 60 vCPUs (Intel Xeon).", "r²SCAN+rVV10 single point of a slab in our DFT code, 2 runs (64 to 84 atoms): 194 to 248 s each on 16 vCPUs (AMD EPYC, Intel Xeon)."]}